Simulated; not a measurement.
{"material": "Cmcm ScGe(111) on P6₃mc CdS(10-10)", "family": "metals on semiconductors and insulators", "design": {"substrate": "CdS", "film": "ScGe", "fit": 1}, "method": "One abrupt interface between two stoichiometric slabs in vacuum, at 0 K, with the film strained to the substrate. Indices are on the axes of each space group's standard setting. Each crystal was relaxed beforehand in r²SCAN+rVV10 in VASP. The learned potential PET-MAD ranked its faces and endings, and with D3 chose the arrangement, and but for magnetic metals and some other magnets set the film's thinning and inner displacements and each slab's far face, which DFT holds as they are. r²SCAN+rVV10 in our DFT code (PAW, 480 eV, dipole correction) relaxed up to 6 Å on each side of the interface, and the same atoms of each slab alone, for up to three pairs of endings. The values are those of the pair with the highest work of separation less the cost of its two cuts, which is the potential's less what the bare slabs gain in DFT. Band edges are those of the unstrained bulk crystals in HSE06, plus any spin–orbit shift from r²SCAN in VASP, lined up by the atoms' potentials in each slab's middle, and followed to the interface along any field there.", "check_against_measurements": {"summary": "The barriers were compared with published measurements on 249 pairs, whatever face was measured and with a pair's two barriers related by its measured gap, and were 0.45 eV off for electrons and 0.53 for holes (root mean square), with the largest misses on wide gaps. Their differences between two substrates under one metal beat predicting none, though for electrons only narrowly without the gaps of over 5 eV, but those between two metals on one substrate didn't: they were 0.44 eV off against 0.38, though 70% of those measured at 0.2 eV or more had the right sign. The works were compared with those of 62 pairs, mostly from liquid drops on ceramics or glass and then raised by 28% (the median by which the solid metals' calculated surface energies exceed their liquids' measured surface tensions), and were 0.76 J/m² too high on average, most of all on nitrides, SiC and diamond, and their differences were worse than predicting none (1.04 against 0.54 J/m²). The dipole is unchecked. Where two metals' barriers were calculated to differ by 0.65 eV or more, the measured difference was typically a third of that, so a ranking of metals is the calculation's, and may not hold in real contacts. The 25 electron barriers that were calculated at 0.6 eV or less, with 1.5 eV or more for holes, were 0.5 eV too low on average. About a fifth of the library was added after this comparison: most of its magnets, ordered alloys and semimetals, every crystal of over 24 atoms, and those with Pr, Nd or a noble gas. Eleven electron barriers with those metals, seven of them Cr's, were then 0.77 eV off, or 0.43 without Cr on BN, which was 2.2 eV too low. Three more were stopped unfinished.", "properties": {"electron barrier": {"bar": "missed, with an error in a change of substrate of 0.63 eV, against a bar of 0.40 and 1.31 for predicting no change", "least_change_taken_as_resolved": "0.65 eV"}, "hole barrier": {"bar": "missed, with an error in a change of substrate of 0.80 eV, against a bar of 0.40 and 1.71 for predicting no change", "least_change_taken_as_resolved": "0.8 eV"}}, "failed": {"a barrier's change between two metals on one substrate": "an error of 0.44 eV, against a bar of 0.40 and 0.38 for predicting no change", "work of separation": "an error in a change of 1.04 J/m², against a bar of 0.45 and 0.54 for predicting no change"}}, "known_limit": "Against measurements of liquid metals on crystals with a gap, this method's works of separation did worse than predicting no change. They are those of ideal, clean faces, and can be many times the measured ones, above all on diamond, SiC and nitrides.", "warnings": ["Nothing tests how far the two crystals would react in time, or whether this interface could be grown. Other faces, endings or oxygen contents can give very different values."], "caution": "Some of these results are doubtful; see the notes after them.", "substrate": {"formula": "CdS", "space_group": "P6_3mc", "lattice_lengths_A": [4.149, 4.149, 6.761], "face": "(10-10)", "cells_in_the_ending": 1, "outer_planes_before_relaxing": "CdS, CdS at 1.2 Å", "on_the_relaxed_bare_face": "each element's outermost atom lies at a depth of 0.0 Å for S and 0.8 Å for Cd", "hse06_gap_eV": 2.19, "r2scan_rvv10_gap_without_spin_orbit_coupling_eV": 1.59, "spin_orbit_coupling_included": true, "bare_ionisation_energy_eV": 6.74, "bare_electron_affinity_eV": 4.54}, "film": {"formula": "ScGe", "space_group": "Cmcm", "lattice_lengths_A": [4.009, 10.064, 3.758], "face": "(111)", "cells_in_the_ending": 1, "outer_planes_before_relaxing": "ScGe, ScGe at 0.8 Å, ScGe at 2.7 Å", "on_the_relaxed_bare_face": "each element's outermost atom lies at a depth of 0.0 Å for Ge and 0.4 Å for Sc", "note": "The lattice lengths are the unstrained crystal's, and the bare levels the strained film's.", "bare_work_function_eV": 4.2}, "fit": "2 cells of ScGe(111) on 2 of CdS(10-10), with [11-2] along [0001], in 56.1 Å² and 88 atoms; the film is strained by +2.6% and −4.6% in the plane and +0.2% along its normal", "values": {"electron_barrier_eV": 0.3, "hole_barrier_eV": 1.89, "work_of_separation_J_per_m2": 0.96, "shortest_distance_across_A": 2.54, "interface_dipole_eV": -0.64}, "standard_errors": {"electron_barrier_eV": 0.2, "hole_barrier_eV": 0.2, "interface_dipole_eV": 0.2}, "definitions": {"electron_barrier_eV": "The substrate's conduction edge less the Fermi level.", "hole_barrier_eV": "The Fermi level less the substrate's valence edge.", "work_of_separation_J_per_m2": "The energy to part the interface into two relaxed slabs, with the film still strained.", "shortest_distance_across_A": "The shortest distance between an atom of the substrate and one of the film.", "interface_dipole_eV": "How far joining raises the film's levels against the substrate's, from where a common vacuum level puts them.", "standard_errors": "Rough allowances for tied endings, a field in a slab, charge in r²SCAN's bands or a semimetal's gap on the k-mesh. They aren't statistical, and leave out the method's own error."}, "search": ["the learned potential PET-MAD, with D3's dispersion, relaxed 32 placings, and has a work of separation of 1.04 J/m² for this one", "CdS ends, before relaxing and in one cell of its face, in CdS, CdS at 1.2 Å", "ScGe ends, before relaxing and in one cell of its face, in ScGe, ScGe at 0.8 Å, ScGe at 2.7 Å"], "other_endings": [], "bonding": "shortest distance across 2.54 Å (Sc–S, the film's atom first); contacts within 1.17 times their covalent radii and 0.7 Å of both atoms' shortest: Sc–S 5.3 per nm² at 2.54–2.90 Å, Ge–Cd 3.6 per nm² at 2.86–2.99 Å, Sc–Cd 7.1 per nm² at 3.04–3.33 Å", "structure": {"cell_A": [[0.0, 6.761, 0.0], [-8.298, 0.0, 0.0], [0.0, 0.0, 46.08]], "symbols": "Cd S Cd S Cd S Cd S Cd S Cd S Cd S Cd S Cd S Cd S Cd S Cd S Cd S Cd S Cd S Cd S Cd S Cd S Cd S Cd S Cd S Cd S Cd S Cd S Ge Sc Sc Ge Ge Sc Sc Ge Ge Sc Sc Ge Ge Sc Sc Ge Ge Sc Sc Ge Ge Sc Sc Ge Ge Sc Sc Ge Ge Sc Sc Ge Ge Sc Sc Ge Ge Sc Sc Ge", "substrate_atoms": 48, "positions_from_the_learned_potential_A": [[-2.07, 6.3, 7.29], [-2.07, 4.02, 6.54], [-4.15, 3.36, 7.78], [-4.15, 0.77, 7.93], [-8.3, 6.71, 10.35], [-8.3, 4.18, 10.25], [-2.07, 3.38, 11.47], [-2.07, 0.84, 11.47], [-2.07, 0.0, 13.87], [-2.07, 4.22, 13.87], [-4.15, 3.38, 15.07], [-4.15, 0.84, 15.07], [-0.0, 0.0, 17.46], [-0.0, 4.22, 17.46], [-2.07, 3.38, 18.66], [-2.07, 0.84, 18.66], [-2.07, 0.0, 21.06], [-2.07, 4.22, 21.06], [-4.15, 3.41, 22.3], [-4.16, 0.84, 22.33], [-8.26, 6.74, 24.59], [-8.18, 4.22, 24.44], [-1.93, 3.62, 25.8], [-1.98, 1.0, 25.71], [-6.22, 6.3, 7.29], [-6.22, 4.02, 6.54], [-8.3, 3.36, 7.78], [-8.3, 0.77, 7.93], [-4.15, 6.71, 10.35], [-4.15, 4.18, 10.25], [-6.22, 3.38, 11.47], [-6.22, 0.84, 11.47], [-6.22, 0.0, 13.87], [-6.22, 4.22, 13.87], [-8.3, 3.38, 15.07], [-8.3, 0.84, 15.07], [-4.15, 0.0, 17.46], [-4.15, 4.22, 17.46], [-6.22, 3.38, 18.66], [-6.22, 0.84, 18.66], [-6.22, 0.0, 21.06], [-6.22, 4.22, 21.06], [-0.0, 3.32, 22.11], [-8.29, 0.81, 22.23], [-4.15, 0.05, 24.74], [-4.19, 4.22, 24.78], [-6.32, 3.21, 25.9], [-6.31, 0.57, 26.11], [-6.48, 4.9, 39.54], [-0.63, 3.61, 39.21], [-3.99, 3.66, 38.72], [-6.42, 2.46, 38.76], [-8.12, 2.71, 36.77], [-6.36, 4.78, 36.67], [-5.51, 1.54, 36.1], [-3.72, 3.59, 35.97], [-5.51, 3.89, 34.17], [-7.87, 2.57, 34.04], [-7.01, 6.1, 33.46], [-5.23, 1.4, 33.33], [-7.01, 1.69, 31.47], [-5.22, 3.75, 31.36], [-0.23, 3.87, 30.84], [-6.75, 5.94, 30.7], [-4.33, 2.9, 28.63], [-6.71, 1.58, 28.64], [-5.91, 5.23, 28.13], [-0.05, 3.78, 27.98], [-2.33, 1.52, 39.54], [-4.78, 0.23, 39.21], [-8.14, 0.28, 38.72], [-2.27, 5.84, 38.76], [-3.97, 6.09, 36.77], [-2.21, 1.4, 36.67], [-1.36, 4.92, 36.1], [-7.87, 0.21, 35.97], [-1.36, 0.51, 34.17], [-3.72, 5.95, 34.04], [-2.86, 2.72, 33.46], [-1.08, 4.78, 33.33], [-2.86, 5.06, 31.54], [-1.09, 0.38, 31.4], [-4.39, 0.51, 30.93], [-2.63, 2.59, 30.67], [-0.16, 6.2, 28.86], [-2.58, 4.96, 28.81], [-1.75, 1.62, 28.16], [-4.07, 0.34, 28.3]], "relaxed_positions_A": [[-2.07, 6.3, 7.29], [-2.07, 4.02, 6.54], [-4.15, 3.36, 7.78], [-4.15, 0.77, 7.93], [-8.3, 6.71, 10.35], [-8.3, 4.18, 10.25], [-2.07, 3.38, 11.47], [-2.07, 0.84, 11.47], [-2.07, 0.0, 13.87], [-2.07, 4.22, 13.87], [-4.15, 3.38, 15.07], [-4.15, 0.84, 15.07], [0.0, 0.0, 17.46], [0.0, 4.22, 17.46], [-2.07, 3.38, 18.66], [-2.07, 0.84, 18.66], [-2.07, 0.0, 21.06], [-2.07, 4.22, 21.06], [-4.15, 3.4, 22.31], [-4.16, 0.84, 22.32], [-8.23, 6.73, 24.61], [-8.16, 4.21, 24.45], [-1.94, 3.68, 25.84], [-1.96, 1.04, 25.67], [-6.22, 6.3, 7.29], [-6.22, 4.02, 6.54], [-8.3, 3.36, 7.78], [-8.3, 0.77, 7.93], [-4.15, 6.71, 10.35], [-4.15, 4.18, 10.25], [-6.22, 3.38, 11.47], [-6.22, 0.84, 11.47], [-6.22, 0.0, 13.87], [-6.22, 4.22, 13.87], [-8.3, 3.38, 15.07], [-8.3, 0.84, 15.07], [-4.15, 0.0, 17.46], [-4.15, 4.22, 17.46], [-6.22, 3.38, 18.66], [-6.22, 0.84, 18.66], [-6.22, 0.0, 21.06], [-6.22, 4.22, 21.06], [-0.01, 3.33, 22.13], [-8.29, 0.82, 22.23], [-4.12, 0.04, 24.76], [-4.18, 4.23, 24.76], [-6.3, 3.2, 25.94], [-6.27, 0.53, 26.15], [-6.5, 4.89, 39.56], [-0.65, 3.59, 39.23], [-4.0, 3.65, 38.74], [-6.44, 2.45, 38.78], [-8.14, 2.69, 36.79], [-6.37, 4.76, 36.69], [-5.52, 1.52, 36.13], [-3.73, 3.57, 35.99], [-5.52, 3.88, 34.19], [-7.88, 2.55, 34.06], [-7.03, 6.08, 33.48], [-5.24, 1.38, 33.35], [-7.03, 1.68, 31.48], [-5.24, 3.75, 31.36], [-0.26, 3.87, 30.83], [-6.78, 5.94, 30.72], [-4.34, 2.91, 28.62], [-6.72, 1.59, 28.66], [-5.93, 5.23, 28.17], [-0.07, 3.8, 28.01], [-2.35, 1.51, 39.56], [-4.8, 0.21, 39.23], [-8.15, 0.27, 38.74], [-2.29, 5.83, 38.78], [-3.99, 6.08, 36.79], [-2.22, 1.38, 36.69], [-1.37, 4.9, 36.13], [-7.88, 0.19, 35.99], [-1.37, 0.5, 34.19], [-3.73, 5.93, 34.06], [-2.88, 2.7, 33.48], [-1.09, 4.76, 33.35], [-2.88, 5.06, 31.57], [-1.1, 0.37, 31.42], [-4.41, 0.51, 30.93], [-2.65, 2.6, 30.68], [-0.18, 6.2, 28.84], [-2.59, 4.96, 28.85], [-1.77, 1.62, 28.14], [-4.06, 0.35, 28.31]], "largest_force_eV_per_A": 0.016}, "notes_on_the_results": {"warnings": ["The Fermi level has reached r²SCAN's own conduction band, whose carriers hold it back, so the barriers are less sure. The edges are read just behind the relaxed atoms."]}, "run_times": ["structure search with the learned potential PET-MAD and D3 (88 atoms): 130 s on 16 vCPUs (AMD EPYC).", "r²SCAN+rVV10 potentials and edges of a bulk crystal in our DFT code (4 atoms): 5 s on 16 vCPUs (Intel Xeon).", "HSE06 band edges of a bulk crystal in our DFT code (4 atoms): 23 s on 16 vCPUs (Intel Xeon).", "r²SCAN+rVV10 relaxation of a slab in our DFT code, 3 runs (40 to 88 atoms): 29 to 280 s each on 16 vCPUs (AMD EPYC).", "r²SCAN+rVV10 single point of a slab in our DFT code, 3 runs (40 to 88 atoms): 60 to 198 s each on 16 vCPUs (AMD EPYC, Intel Xeon)."]}